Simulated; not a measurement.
{"formula": "CsRb2TiF7", "space_group": "P4/mbm", "property": "effective masses", "method": {"name": "r²SCAN without spin–orbit coupling or phonons, as the bare bands' conductivity masses, averaged over each edge's carriers at 300 K", "program": "The DFT code and BoltzTraP2 26.3.1"}, "notes": ["A carrier's mass is the harmonic mean over directions.", "The distance to the next band is the least at one k-point, among the states within 0.1 eV of the edge.", "A density-of-states mass gives the effective density of states at 300 K, and can lie under the conductivity mass where a band isn't parabolic.", "Values are capped at 50 mₑ. A heavier mass is only rough, and the interpolation's noise can make it far too light.", "The remaining notes are on the crystal's structure and ground state.", "The gap of a halide in r²SCAN is typically 25 to 35% too narrow, by our tests."], "caution": "Some of these results are doubtful; see the notes after them.", "structure": {"cell": {"a": 8.208, "c": 5.976}, "sites": [["Cs", "2a", 0, 0, 0], ["Rb", "4h", 0.1911, 0.6911, 0.5], ["Ti", "2d", 0, 0.5, 0], ["F", "2b", 0, 0, 0.5], ["F", "4g", 0.1608, 0.6608, 0], ["F", "8k", 0.388, 0.888, 0.2259]], "relaxed_in": "r²SCAN", "starting_structure": "a guess, made by putting other elements into another crystal's structure, and relaxing or resizing it with learned potentials"}, "values": {"electron_mass_mₑ": "over 50", "electron_masses_by_direction_mₑ": {"in the ab plane": "over 50", "along c": 28}, "electron_density_of_states_mass_mₑ": 38, "effective_density_of_conduction_states_at_300_K_per_cm3": 6e+21, "conduction_bottom_at": "Γ", "distance_to_the_next_conduction_band_eV": 0.0, "hole_mass_mₑ": 2.4, "hole_masses_by_direction_mₑ": {"in the ab plane": "over 50", "along c": 0.8}, "hole_density_of_states_mass_mₑ": 11, "effective_density_of_valence_states_at_300_K_per_cm3": 9.2e+20, "valence_top_at": "Γ", "distance_to_the_next_valence_band_eV": 0.0}, "ground_state": {"method": "r²SCAN", "program": "dft", "energy_above_hull_meV_per_atom": 0, "magnetic_order": "none"}, "notes_on_the_results": {"notes": ["Electrons, whose edge lies at Γ: 270 mₑ in the ab plane and 28.2 along c, with a harmonic mean of 70. Their density-of-states mass, with all bands and valleys, is 38.3 mₑ. At the edge's own wavevector, the next band lies 0.02 eV higher. Among the states within 0.1 eV of the edge, that vertical distance falls to zero.", "Holes, whose edge lies at Γ: 790 mₑ in the ab plane and 0.80 along c, with a harmonic mean of 2.40. Their density-of-states mass, with all bands and valleys, is 11.0 mₑ. At the edge's own wavevector, the next band lies 0.01 eV lower. Among the states within 0.1 eV of the edge, that vertical distance falls to zero."], "on_the_method": {"known_error": "We have no test on bands as narrow as its electrons', whose masses depend strongly on the functional, and whose real carriers often hop as small polarons, while in our tests the holes' masses of nine semiconductors were 13% off HSE06's."}}, "run_times": {"this_property": ["r²SCAN single point with band energies, 5 runs (22 atoms, 24 k-points): from 9 s (bands at 24 k-points) to 69 s (bands at 320 k-points) on 16 vCPUs, summing to 2.3 min.", "r²SCAN single point with band energies (22 atoms, 24 k-points, bands at 1 k-point): 16 s on 4 vCPUs (Intel Xeon).", "BoltzTraP2, band interpolation and Boltzmann transport (22 atoms, 12 bands, 354 irreducible k-points): 4 s on 4 vCPUs (Intel Xeon).", "Together these used 39 vCPU-minutes."]}}